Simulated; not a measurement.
{"property": "nucleation of a metal on a surface: a small cluster, flat against heaped", "metal": "Sn", "atoms": 6, "substrate": "Ir(111)", "series": ["Sn clusters on Ir(111), by the number of atoms", "Clusters of 6 atoms on Ir(111), by the metal", "Clusters of 6 Sn atoms, by the substrate"], "slab": "The slab was cut from the bulk crystal, and its lowest 32 atoms are held. Its cell has 64 atoms.", "method": "Plane-wave PAW DFT, with a dipole correction, a 3×3 k-mesh and 0.15 eV of Gaussian smearing, from which the energies are extrapolated to none. r²SCAN+rVV10 (cutoff 570 eV) chose the structures. RPBE (420 eV) and PBEsol (420 eV) relaxed those again wherever they give a value, with no wider search. Each of these has its own lattice constant. In the DFT code each final energy had a search for lower electronic states with collinear spins, which doesn't try every magnetic order. There is no spin–orbit, zero-point or thermal term, and no vibrations were calculated. The free atom is in each method's lowest state, which needn't be the real atom's.", "search": "The learned potentials PET-MAD-S v1.6.0 and PET-OMat-S v1.0.0 (with D3) relaxed 240 random, grown and altered starts, and any that split or came within 4.3 Å of its periodic image was dropped. r²SCAN+rVV10 at 450 eV on a 2×2 k-mesh shifted off Γ began to relax 17 of their low structures, and went on with 8, of which 4 had the full settings. A potential also chose some of the relaxations' steps, but every structure here ends on DFT's own forces (at most 0.06 eV/Å, or 0.08 in the other relaxed methods).", "definitions": "A cluster is heaped if an atom sits on top of others, or stands over 1.2 Å above one and clearly further from the slab, so an upright one counts. Any other is called flat, and can be tilted, puckered or even three-dimensional. Either may be a saddle. One under which a bond of the slab has parted counts apart, as reacted. Reactions, alloying and defects weren't searched for. But for their difference, the energies are of the lower of flat and heaped, and a positive binding is a gain.", "known_errors": "This method missed our own marks against measurements. In r²SCAN+rVV10, dimers' binding on metals had a median error of 47% (0.09 eV; always guessing the measured median gives 34%), too strong in 6 of 14, with the right sign in 10 of 11 changes over 0.1 eV. Lone atoms' binding, nearly all on metals, had a median error of 26% (0.53 eV; always guessing the measured median gives 15%), too strong in 21 of 26, with the right sign in 48 of 62 changes over 0.1 eV. Whether the flat cluster of six is the lower gave the observed wetting in 50 of 59 pairs, and wrongly said 'wets' in 9 and 'does not wet' in 0, while guessing that metals alone are wetted gets 50. No nitride, silica or passivated face was among these. A search of twice the effort from another seed, on 25 random pairs of this sort, ended over 0.1 eV lower for 8 of 129 structures and as much higher for 1 (by at most 1.2 eV, or 11% of that one's binding against free atoms). It found 6 forms that the first hadn't, and missed 3. With a denser mesh (and a metal one layer thicker) or a wider sheet, the binding per atom of 12 clusters of four against free atoms moved by at most 0.09 eV (2%). Heaped less flat moved by at most 0.11 eV (10% of its mean size), but for one case whose new search missed the lowest heap, by 2.0 eV.", "doubts": ["Some of these results are doubtful; see the notes after them."], "energies_eV": {"heaped less flat, for the whole cluster (positive if flat is lower)": {"r²SCAN+rVV10": 2.07, "RPBE": 1.75, "PBEsol": 1.96}, "binding per atom, against lone adatoms": {"r²SCAN+rVV10": 0.03, "RPBE": -0.03, "PBEsol": 0.04}, "binding of the last atom, against a lone adatom": {"r²SCAN+rVV10": -0.02, "RPBE": -0.13, "PBEsol": 0.02}, "binding per atom, against free atoms": {"r²SCAN+rVV10": 4.98, "RPBE": 4.04, "PBEsol": 5.01}, "binding against two clusters, of 4 and 2 atoms": {"r²SCAN+rVV10": -0.08, "RPBE": -0.24, "PBEsol": -0.05}, "binding against two clusters, of 3 and 3 atoms": {"r²SCAN+rVV10": -0.15, "RPBE": -0.32, "PBEsol": -0.1}}, "agreement_on_the_sign": {"heaped less flat, for the whole cluster (positive if flat is lower)": "all 3 methods agree", "binding per atom, against lone adatoms": "too close to tell, as a value is within 0.04 eV of zero"}, "structures_in_r²SCAN+rVV10": {"surface_cell_ang": [[10.84, 0.0], [5.42, 9.39]], "flat": {"shape": "planar", "raised_atoms": 0, "distances_between_neighbours_ang": [3.07, 3.07, 3.3, 3.3, 3.32, 3.32], "each_atom's_nearest_in_the_slab_ang": ["Ir 2.68, Ir 2.75, Ir 2.75", "Ir 2.66, Ir 2.76, Ir 2.76", "Ir 2.61, Ir 2.81, Ir 2.88", "Ir 2.66, Ir 2.77, Ir 2.77", "Ir 2.66, Ir 2.76, Ir 2.76", "Ir 2.61, Ir 2.81, Ir 2.87"], "heights_over_the_clean_slab's_highest_atom_but_H_ang": [2.29, 2.27, 2.3, 2.27, 2.27, 2.3], "largest_move_of_a_slab_atom_but_H_ang": 0.11, "bader_charge_e": 3.14, "atoms'_Hirshfeld_moments_muB": [0.0, 0.0, 0.0, 0.0, 0.0, 0.0], "moment_of_the_cell_muB": 0.0, "work_function_eV": 4.67, "binding_within_the_cluster_lifted_off_and_frozen_eV": 10.29, "binding_of_that_frozen_cluster_to_the_slab_eV": 19.6, "distance_to_its_periodic_image_ang": 4.7, "atoms_from_its_middle_ang": ["Sn -1.51 -0.87 0.00", "Sn -0.27 3.15 -0.01", "Sn -3.24 1.67 0.01", "Sn 2.59 1.50 -0.01", "Sn 2.59 -1.81 -0.01", "Sn -0.17 -3.64 0.01"], "nearest_slab_atoms_ang": ["Ir -4.38 2.20 -2.28", "Ir -0.28 -4.89 -2.28", "Ir 3.81 2.20 -2.27", "Ir 3.83 -2.52 -2.25", "Ir -0.26 4.58 -2.25", "Ir -0.26 -0.15 -2.25", "Ir -3.01 -0.17 -2.19", "Ir -1.65 -2.53 -2.19", "Ir 1.10 -2.51 -2.22", "Ir 1.08 2.19 -2.22", "Ir -1.62 2.20 -2.22", "Ir 2.44 -0.16 -2.22"]}, "heaped": {"shape": "three-dimensional", "raised_atoms": 1, "distances_between_neighbours_ang": [2.92, 3.0, 3.0, 3.26, 3.3, 3.32, 3.43], "each_atom's_nearest_in_the_slab_ang": ["Ir 4.36", "Ir 2.66, Ir 2.74, Ir 2.79", "Ir 2.57, Ir 2.72, Ir 2.81", "Ir 2.64, Ir 2.71, Ir 2.74", "Ir 2.61, Ir 2.66, Ir 2.85", "Ir 2.67, Ir 2.69, Ir 2.77"], "heights_over_the_clean_slab's_highest_atom_but_H_ang": [4.25, 2.27, 2.23, 2.24, 2.23, 2.25], "largest_move_of_a_slab_atom_but_H_ang": 0.11, "bader_charge_e": 2.67, "atoms'_Hirshfeld_moments_muB": [0.0, 0.0, 0.0, 0.0, 0.0, 0.0], "moment_of_the_cell_muB": 0.0, "work_function_eV": 4.32, "binding_within_the_cluster_lifted_off_and_frozen_eV": 11.27, "binding_of_that_frozen_cluster_to_the_slab_eV": 16.56, "distance_to_its_periodic_image_ang": 5.0, "atoms_from_its_middle_ang": ["Sn 0.18 -1.10 1.67", "Sn -2.05 2.03 -0.31", "Sn 0.85 -3.09 -0.35", "Sn -2.05 -1.27 -0.34", "Sn 2.18 -0.12 -0.35", "Sn 0.89 3.56 -0.33"], "nearest_slab_atoms_ang": ["Ir 0.77 -4.43 -2.55", "Ir 3.54 0.34 -2.53", "Ir -3.32 -2.04 -2.52", "Ir -3.32 2.67 -2.55", "Ir 0.76 0.34 -2.55", "Ir 0.77 5.05 -2.54", "Ir 2.16 2.68 -2.53", "Ir -1.93 0.33 -2.52", "Ir 2.17 -2.02 -2.47", "Ir -0.57 2.69 -2.51", "Ir -0.58 -2.03 -2.52"]}}, "lone_adatom": {"binding_against_the_free_atom_eV": {"r²SCAN+rVV10": 4.96, "RPBE": 4.08, "PBEsol": 4.97}, "in_r²SCAN+rVV10": {"each_atom's_nearest_in_the_slab_ang": ["Ir 2.69, Ir 2.69, Ir 2.70"], "heights_over_the_clean_slab's_highest_atom_but_H_ang": [2.22], "largest_move_of_a_slab_atom_but_H_ang": 0.06, "bader_charge_e": 0.68, "atoms'_Hirshfeld_moments_muB": [0.0], "moment_of_the_cell_muB": 0.0, "work_function_eV": 5.2}}, "free_atom's_unpaired_electrons": {"r²SCAN+rVV10": 2.0, "RPBE": 2.0, "PBEsol": 2.0}, "clean_slab_in_r²SCAN+rVV10": {"work_function_eV": 5.57}, "other_runs": "Those of the lone adatom, the clean slab and the other references are in this pair's record of two atoms, and each smaller cluster's in its own.", "notes_on_the_results": {"doubts": ["With 6 Sn a learned potential gave a lower structure that came too near its periodic image, such as an endless chain, so a larger cell may hold a lower and longer shape.", "The program questioned the state or energy of the free atom in PBEsol (fractionally_occupied_shell)."]}, "run_times": ["search for a cluster's structures on the learned potential PET-MAD-S v1.6.0 (70 atoms): 580 s on 8 vCPUs (AMD EPYC).", "search for a cluster's structures on the learned potential PET-OMat-S v1.0.0 (70 atoms): 239 s on 8 vCPUs (AMD EPYC).", "r²SCAN+rVV10 points of a first look at a cluster (first steps chosen on PET-MAD-S v1.6.0, corrected to them), in the DFT code, 9 runs (70 atoms): 18 to 32 s each on one H100.", "r²SCAN+rVV10 points of a first look at a cluster (first steps chosen on PET-OMat-S v1.0.0, corrected to them), in the DFT code, 8 runs (70 atoms): 15 to 34 s each on one H100.", "r²SCAN+rVV10 points that relax a cluster (first steps chosen on PET-MAD-S v1.6.0, corrected to them), in the DFT code (70 atoms): 20 s on one H100.", "r²SCAN+rVV10 points that relax a cluster, with the search for lower states (first steps chosen on PET-OMat-S v1.0.0, corrected to them), in the DFT code, 3 runs (70 atoms): 48 to 77 s each on one H100.", "r²SCAN+rVV10 points that relax a cluster, with the search for lower states (first steps chosen on PET-MAD-S v1.6.0, corrected to them), in the DFT code (70 atoms): 51 s on one H100.", "RPBE points that relax a cluster, with the search for lower states (first steps chosen on PET-OMat-S v1.0.0, corrected to them), in the DFT code, 2 runs (70 atoms): 25 to 46 s each on one H100.", "PBEsol points that relax a cluster, with the search for lower states (first steps chosen on PET-OMat-S v1.0.0, corrected to them), in the DFT code, 2 runs (70 atoms): 24 to 27 s each on one H100.", "r²SCAN+rVV10 single points of a cluster lifted off its slab, with the search for lower states, in the DFT code, 2 runs (6 atoms): 16 to 22 s each on one H100."]}